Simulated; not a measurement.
{"formula": "YHf2Ga2", "space_group": "P4/mbm", "property": "Bader charges", "method": {"name": "r²SCAN, with Bader's analysis of the density", "program": "our DFT code", "known_error": "In our tests on over 100 crystals, our DFT code's and VASP's mean charges of an element differed by 0.01 e in the median, and by about 0.3 e at most, in perchlorates, where our DFT code's match a calculation with all the electrons."}, "notes": ["A Bader charge is not an oxidation state: in a salt it's usually smaller, and in an alloy it also counts how the atoms share the space.", "Our own script averages the atoms' charges, and gives any maximum of the density on a bond between two like atoms of a non-metal or metalloid to those atoms.", "Electrons between the atoms, as in an electride, count as an atom's unless the density has a maximum there.", "The values leave out spin–orbit coupling."], "structure": {"cell": {"a": 7.718, "c": 3.465}, "sites": [["Y", "2a", 0, 0, 0], ["Hf", "4h", 0.1766, 0.6766, 0.5], ["Ga", "4g", 0.3803, 0.8803, 0]], "relaxed_in": "r²SCAN", "starting_structure": "a guess, made by putting other elements into a known structure and scaling its cell"}, "values": {"mean_charges_e": {"Y": 1.26, "Hf": 0.83, "Ga": -1.46}, "mean_basin_volumes_Å3": {"Y": 17.2, "Hf": 19.9, "Ga": 23.1}}, "ground_state": {"method": "r²SCAN", "program": "our DFT code", "energy_above_hull_meV_per_atom": 169, "magnetic_order": "none"}, "run_times": {"this_property": ["Our DFT code, r²SCAN single point with Bader charges (10 atoms, 448 k-points): 39 s on 4 vCPUs (AMD EPYC)."]}}